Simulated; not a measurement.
{"material": "I4₁/amd HfSiO₄(101) on Pm-3m RbHgF₃(110)", "family": "junctions of semiconductors and insulators", "design": {"substrate": "RbHgF3", "film": "HfSiO4", "fit": 1}, "method": "One abrupt interface between two stoichiometric slabs in vacuum, at 0 K, with the film strained to the substrate. Indices are on the axes of each space group's standard setting. Each crystal was relaxed beforehand in r²SCAN+rVV10 in VASP. The learned potential PET-MAD ranked its faces and endings, and with D3 chose the arrangement, and but for magnetic metals and some other magnets set the film's thinning and inner displacements and each slab's far face, which DFT holds as they are. r²SCAN+rVV10 in our DFT code (PAW, 480 eV, dipole correction) relaxed up to 6 Å on each side of the interface, and the same atoms of each slab alone, for up to three pairs of endings. The values are those of the pair with the highest work of separation less the cost of its two cuts, which is the potential's less what the bare slabs gain in DFT. Band edges are those of the unstrained bulk crystals in HSE06, plus any spin–orbit shift from r²SCAN in VASP, lined up by the atoms' potentials in each slab's middle, and followed to the interface along any field there.", "check_against_measurements": {"summary": "The valence offsets were compared with published measurements on 103 pairs, whatever face was measured, and the conduction offsets on 40, many of them derived from measured gaps. They were 0.91 and 0.93 eV off (root mean square). Half of the valence offsets were within 0.38 eV, but 19 missed by over 1 eV, and the worst by 3.9 eV. Sorted afterwards, those with a face that is said to be made neutral by a partly filled plane, or with a warning of a field, did no better than predicting no change, and those with a gap of over 6 eV were about 1.2 eV off. The work and the dipole are unchecked. About a fifth of the library was added after this comparison: most of its magnets, ordered alloys and semimetals, every crystal of over 24 atoms, and those with Pr, Nd or a noble gas.", "properties": {"valence offset": {"bar": "missed, with a mean error in a change of 0.92 eV, against a bar of 0.35 and 1.76 for predicting no change", "least_change_taken_as_resolved": "0.95 eV"}, "conduction offset": {"bar": "missed, with a mean error in a change of 0.70 eV, against a bar of 0.35 and 1.42 for predicting no change", "least_change_taken_as_resolved": "0.95 eV"}}}, "warnings": ["Nothing tests how far the two crystals would react in time, or whether this interface could be grown. Other faces, endings or oxygen contents can give very different values."], "caution": "Some of these results are doubtful; see the notes after them.", "substrate": {"formula": "RbHgF3", "space_group": "Pm-3m", "lattice_lengths_A": [4.53, 4.53, 4.53], "face": "(110)", "cells_in_the_ending": 1, "outer_planes_before_relaxing": "F, RbHgF at 1.6 Å (the cut goes through a plane of F₂, and leaves it partly filled, with F)", "on_the_relaxed_bare_face": "each element's outermost atom lies at a depth of 0.0 Å for F, 1.2 Å for Hg and 1.2 Å for Rb", "hse06_gap_eV": 2.22, "r2scan_rvv10_gap_without_spin_orbit_coupling_eV": 1.08, "spin_orbit_coupling_included": true, "bare_ionisation_energy_eV": 7.3, "bare_electron_affinity_eV": 5.08}, "film": {"formula": "HfSiO4", "space_group": "I4_1/amd", "lattice_lengths_A": [6.557, 6.557, 5.963], "face": "(101)", "cells_in_the_ending": 1, "outer_planes_before_relaxing": "Hf, O₃ at 0.4 Å, SiO at 1.1 Å, SiO at 2.2 Å", "on_the_relaxed_bare_face": "each element's outermost atom lies at a depth of 0.0 Å for O, 0.2 Å for Hf and 0.8 Å for Si", "note": "The lattice lengths are the unstrained crystal's, and the bare levels the strained film's.", "hse06_gap_eV": 7.29, "r2scan_rvv10_gap_without_spin_orbit_coupling_eV": 6.06, "spin_orbit_coupling_included": true, "bare_ionisation_energy_eV": 7.48, "bare_electron_affinity_eV": 0.19}, "fit": "2 cells of HfSiO₄(101) on 2 of RbHgF₃(110), with [010] along [1-10], in 58.0 Å² and 190 atoms; the film is strained by +2.2% and −2.3% in the plane and −0.2% along its normal", "values": {"valence_offset_eV": -0.24, "conduction_offset_eV": 4.82, "work_of_separation_J_per_m2": 1.4, "shortest_distance_across_A": 2.01, "interface_dipole_eV": -0.07, "alignment": "straddling (type I), with the lower conduction edge in RbHgF₃ and the higher valence edge in RbHgF₃"}, "standard_errors": {}, "definitions": {"valence_offset_eV": "The film's valence edge less the substrate's.", "conduction_offset_eV": "The film's conduction edge less the substrate's.", "work_of_separation_J_per_m2": "The energy to part the interface into two relaxed slabs, with the film still strained.", "shortest_distance_across_A": "The shortest distance between an atom of the substrate and one of the film.", "interface_dipole_eV": "How far joining raises the film's levels against the substrate's, from where a common vacuum level puts them."}, "search": ["the learned potential PET-MAD, with D3's dispersion, relaxed 32 placings, and has a work of separation of 1.43 J/m² for this one", "RbHgF₃ ends, before relaxing and in one cell of its face, in F, RbHgF at 1.6 Å (the cut goes through a plane of F₂, and leaves it partly filled, with F)", "HfSiO₄ ends, before relaxing and in one cell of its face, in Hf, O₃ at 0.4 Å, SiO at 1.1 Å, SiO at 2.2 Å"], "other_endings": [], "bonding": "shortest distance across 2.01 Å (Hf–F, the film's atom first); contacts within 1.17 times their covalent radii and 0.7 Å of both atoms' shortest: Hf–F 5.2 per nm² at 2.01–2.14 Å, O–Hg 3.4 per nm² at 2.27–2.32 Å, O–Rb 3.4 per nm² at 2.85–3.05 Å", "structure": {"cell_A": [[0.0, 6.406, 0.0], [-9.059, 0.0, 0.0], [0.0, 0.0, 57.6]], "symbols": "F Rb Hg F F F Rb Hg F F F Rb Hg F F F Rb Hg F F F Rb Hg F F F Rb Hg F F F Rb Hg F F F Rb Hg F F F Rb Hg F F F Rb Hg F F F Rb Hg F F F Rb Hg F F F Rb Hg F F F Rb Hg F F Hf O O O O Si Si O O O O Hf Hf O O O O Si Si O O O O Hf Hf O O O O Si Si O O O O Hf Hf O O O O Si Si O O O O Hf Hf O O O O Si Si O O O O Hf Hf O O O O Si Si O O O O Hf Hf O O O O Si Si O O O O Hf Hf O O O O Si Si O O O O Hf Hf O O O O Si Si O O O O Hf Hf O O O O Si Si O O O O Hf", "substrate_atoms": 70, "positions_from_the_learned_potential_A": [[-2.27, 4.7, 7.13], [-4.53, 5.85, 8.39], [-2.26, 2.96, 8.26], [-4.53, 2.86, 8.77], [-2.26, 1.02, 9.16], [-2.28, 4.53, 10.13], [-4.54, 3.27, 11.56], [-2.26, 0.03, 11.31], [-4.53, 0.18, 11.44], [-2.26, 4.8, 12.96], [-2.26, 1.6, 12.96], [-4.53, 0.0, 14.56], [-2.26, 3.2, 14.56], [-4.53, 3.2, 14.56], [-2.26, 1.6, 16.16], [-2.26, 4.8, 16.16], [-4.53, 3.2, 17.76], [-2.26, 0.0, 17.76], [-4.53, 0.0, 17.76], [-2.26, 4.8, 19.36], [-2.26, 1.6, 19.36], [-4.53, 0.0, 20.96], [-2.26, 3.2, 20.96], [-4.53, 3.2, 20.96], [-2.26, 1.6, 22.56], [-2.26, 4.8, 22.56], [-4.25, 3.16, 24.13], [-2.24, 6.39, 24.23], [-4.53, 0.09, 24.14], [-2.3, 5.04, 26.41], [-1.94, 1.79, 25.41], [-4.77, 6.22, 26.91], [-2.48, 4.03, 28.35], [-4.42, 3.29, 27.02], [-2.79, 1.22, 28.2], [-6.8, 4.7, 7.13], [-9.06, 5.85, 8.39], [-6.79, 2.96, 8.26], [-9.06, 2.86, 8.77], [-6.79, 1.02, 9.16], [-6.81, 4.53, 10.13], [-0.01, 3.27, 11.56], [-6.79, 0.03, 11.31], [-9.06, 0.18, 11.44], [-6.79, 4.8, 12.96], [-6.79, 1.6, 12.96], [0.0, 0.0, 14.56], [-6.79, 3.2, 14.56], [0.0, 3.2, 14.56], [-6.79, 1.6, 16.16], [-6.79, 4.8, 16.16], [0.0, 3.2, 17.76], [-6.79, 0.0, 17.76], [0.0, 0.0, 17.76], [-6.79, 4.8, 19.36], [-6.79, 1.6, 19.36], [0.0, 0.0, 20.96], [-6.79, 3.2, 20.96], [0.0, 3.2, 20.96], [-6.79, 1.6, 22.56], [-6.79, 4.8, 22.56], [-9.04, 3.25, 23.98], [-6.81, 6.39, 24.13], [-9.04, 6.15, 24.19], [-6.66, 4.48, 25.36], [-7.02, 1.33, 26.13], [-0.32, 0.44, 27.2], [-6.64, 3.12, 27.21], [-9.01, 4.05, 27.93], [-6.72, 4.94, 28.37], [-4.8, 4.38, 50.26], [-4.5, 2.44, 50.46], [-4.5, 6.32, 50.47], [-2.75, 4.38, 49.99], [-6.75, 4.38, 49.62], [-8.42, 4.38, 49.7], [-2.83, 4.38, 48.42], [-4.5, 4.38, 48.25], [-8.61, 4.37, 48.03], [-2.12, 3.19, 47.6], [-2.11, 5.57, 47.61], [-6.42, 4.38, 47.29], [-0.81, 4.38, 46.26], [-5.07, 5.57, 45.9], [-5.06, 3.18, 45.9], [-7.64, 4.38, 45.63], [-2.68, 4.4, 45.13], [-4.3, 4.38, 45.11], [-7.85, 4.38, 44.03], [-0.42, 4.36, 44.02], [-4.52, 4.37, 43.51], [-2.6, 6.4, 43.2], [-2.58, 2.37, 43.22], [-2.26, 4.38, 42.91], [-5.8, 4.38, 41.83], [-0.93, 5.57, 41.54], [-0.94, 3.18, 41.52], [-3.54, 4.38, 41.23], [-7.64, 4.4, 40.73], [-0.2, 4.38, 40.71], [-3.75, 4.38, 39.63], [-5.38, 4.36, 39.62], [-0.42, 4.37, 39.11], [-3.03, 3.19, 38.8], [-3.01, 5.58, 38.82], [-7.22, 4.38, 38.51], [-1.7, 4.38, 37.43], [-5.89, 5.57, 37.14], [-5.9, 3.18, 37.12], [-8.5, 4.38, 36.83], [-3.54, 4.4, 36.33], [-5.16, 4.38, 36.31], [-8.71, 4.38, 35.23], [-1.28, 4.36, 35.22], [-5.36, 4.39, 34.7], [-3.4, 6.39, 34.46], [-3.42, 2.38, 34.46], [-3.14, 4.39, 34.07], [-6.65, 4.38, 33.02], [-1.85, 5.57, 32.69], [-1.84, 3.19, 32.72], [-4.4, 4.41, 32.35], [-8.54, 4.39, 32.0], [-1.11, 4.37, 31.87], [-4.64, 4.4, 30.72], [-6.27, 4.34, 30.81], [-1.26, 4.33, 30.27], [-3.94, 3.16, 29.94], [-3.99, 5.6, 29.85], [-8.16, 4.39, 29.85], [-0.27, 1.18, 50.26], [-9.03, 5.65, 50.46], [-9.03, 3.12, 50.47], [-7.28, 1.18, 49.99], [-2.22, 1.18, 49.62], [-3.89, 1.18, 49.7], [-7.36, 1.18, 48.42], [-9.02, 1.18, 48.25], [-4.08, 1.17, 48.03], [-6.65, 6.39, 47.6], [-6.64, 2.37, 47.61], [-1.89, 1.18, 47.29], [-5.34, 1.17, 46.26], [-0.54, 2.37, 45.9], [-0.53, 6.39, 45.9], [-3.11, 1.18, 45.63], [-7.21, 1.2, 45.13], [-8.83, 1.18, 45.11], [-3.32, 1.18, 44.03], [-4.95, 1.16, 44.02], [-9.05, 1.17, 43.51], [-7.13, 3.19, 43.2], [-7.11, 5.58, 43.22], [-6.79, 1.18, 42.91], [-1.27, 1.18, 41.83], [-5.46, 2.36, 41.54], [-5.47, 6.39, 41.52], [-8.07, 1.18, 41.23], [-3.11, 1.2, 40.73], [-4.73, 1.18, 40.71], [-8.28, 1.18, 39.63], [-0.85, 1.16, 39.62], [-4.95, 1.17, 39.11], [-7.56, 6.4, 38.8], [-7.54, 2.37, 38.82], [-2.69, 1.18, 38.51], [-6.22, 1.18, 37.43], [-1.36, 2.36, 37.14], [-1.37, 6.39, 37.12], [-3.97, 1.18, 36.83], [-8.07, 1.2, 36.33], [-0.63, 1.18, 36.31], [-4.18, 1.18, 35.23], [-5.8, 1.16, 35.22], [-0.83, 1.18, 34.71], [-7.96, 3.19, 34.43], [-7.96, 5.58, 34.44], [-7.66, 1.18, 34.09], [-2.08, 1.18, 33.06], [-6.35, 2.37, 32.74], [-6.38, 6.39, 32.7], [-8.92, 1.17, 32.4], [-3.98, 1.16, 32.11], [-5.62, 1.18, 31.91], [-0.05, 1.19, 30.76], [-1.71, 1.21, 30.83], [-5.67, 1.2, 30.32], [-8.59, 6.32, 29.96], [-8.43, 2.42, 30.0], [-3.6, 1.16, 30.03]], "relaxed_positions_A": [[-2.27, 4.7, 7.13], [-4.53, 5.85, 8.39], [-2.26, 2.96, 8.26], [-4.53, 2.86, 8.77], [-2.26, 1.02, 9.16], [-2.28, 4.53, 10.13], [-4.54, 3.27, 11.56], [-2.26, 0.03, 11.31], [-4.53, 0.18, 11.44], [-2.26, 4.8, 12.96], [-2.26, 1.6, 12.96], [-4.53, 0.0, 14.56], [-2.26, 3.2, 14.56], [-4.53, 3.2, 14.56], [-2.26, 1.6, 16.16], [-2.26, 4.8, 16.16], [-4.53, 3.2, 17.76], [-2.26, 0.0, 17.76], [-4.53, 0.0, 17.76], [-2.26, 4.8, 19.36], [-2.26, 1.6, 19.36], [-4.53, 0.0, 20.96], [-2.26, 3.2, 20.96], [-4.53, 3.2, 20.96], [-2.26, 1.6, 22.56], [-2.26, 4.8, 22.56], [-4.25, 3.15, 24.15], [-2.24, 6.37, 24.23], [-4.54, 0.1, 24.09], [-2.28, 5.05, 26.3], [-1.96, 1.79, 25.37], [-4.77, 6.2, 26.87], [-2.46, 4.04, 28.31], [-4.41, 3.37, 26.98], [-2.82, 1.25, 28.12], [-6.8, 4.7, 7.13], [-9.06, 5.85, 8.39], [-6.79, 2.96, 8.26], [-9.06, 2.86, 8.77], [-6.79, 1.02, 9.16], [-6.81, 4.53, 10.13], [-0.01, 3.27, 11.56], [-6.79, 0.03, 11.31], [-9.06, 0.18, 11.44], [-6.79, 4.8, 12.96], [-6.79, 1.6, 12.96], [0.0, 0.0, 14.56], [-6.79, 3.2, 14.56], [0.0, 3.2, 14.56], [-6.79, 1.6, 16.16], [-6.79, 4.8, 16.16], [0.0, 3.2, 17.76], [-6.79, 0.0, 17.76], [0.0, 0.0, 17.76], [-6.79, 4.8, 19.36], [-6.79, 1.6, 19.36], [0.0, 0.0, 20.96], [-6.79, 3.2, 20.96], [0.0, 3.2, 20.96], [-6.79, 1.6, 22.56], [-6.79, 4.8, 22.56], [-9.04, 3.25, 24.0], [-6.8, 6.38, 24.14], [-9.03, 6.21, 24.06], [-6.69, 4.48, 25.37], [-7.0, 1.37, 26.07], [-0.33, 0.5, 27.2], [-6.62, 3.09, 27.23], [-9.03, 4.11, 27.87], [-6.71, 4.94, 28.3], [-4.81, 4.39, 50.19], [-4.51, 2.46, 50.4], [-4.51, 6.33, 50.41], [-2.76, 4.39, 49.92], [-6.76, 4.4, 49.55], [-8.43, 4.39, 49.63], [-2.84, 4.39, 48.35], [-4.5, 4.4, 48.18], [-8.61, 4.39, 47.96], [-2.13, 3.2, 47.53], [-2.12, 5.58, 47.54], [-6.43, 4.39, 47.22], [-0.82, 4.39, 46.2], [-5.08, 5.58, 45.83], [-5.07, 3.2, 45.83], [-7.65, 4.39, 45.57], [-2.69, 4.42, 45.06], [-4.31, 4.39, 45.04], [-7.86, 4.39, 43.97], [-0.43, 4.38, 43.95], [-4.53, 4.39, 43.44], [-2.61, 6.41, 43.13], [-2.59, 2.38, 43.16], [-2.27, 4.39, 42.84], [-5.8, 4.39, 41.76], [-0.94, 5.58, 41.47], [-0.95, 3.2, 41.46], [-3.55, 4.39, 41.17], [-7.65, 4.42, 40.66], [-0.21, 4.39, 40.64], [-3.76, 4.39, 39.56], [-5.38, 4.38, 39.55], [-0.43, 4.39, 39.04], [-3.04, 3.21, 38.73], [-3.02, 5.59, 38.76], [-7.23, 4.39, 38.44], [-1.7, 4.39, 37.36], [-5.9, 5.58, 37.07], [-5.91, 3.2, 37.06], [-8.5, 4.39, 36.76], [-3.55, 4.42, 36.26], [-5.17, 4.39, 36.24], [-8.72, 4.39, 35.16], [-1.28, 4.38, 35.15], [-5.37, 4.4, 34.63], [-3.41, 6.41, 34.39], [-3.43, 2.39, 34.38], [-3.14, 4.4, 34.02], [-6.65, 4.39, 32.97], [-1.84, 5.59, 32.62], [-1.84, 3.21, 32.65], [-4.38, 4.43, 32.27], [-8.54, 4.39, 31.92], [-1.11, 4.39, 31.82], [-4.63, 4.41, 30.65], [-6.27, 4.35, 30.74], [-1.26, 4.34, 30.21], [-3.94, 3.16, 29.86], [-3.98, 5.6, 29.76], [-8.15, 4.41, 29.8], [-0.28, 1.19, 50.19], [-9.04, 5.66, 50.4], [-9.04, 3.13, 50.41], [-7.29, 1.19, 49.92], [-2.23, 1.19, 49.55], [-3.9, 1.19, 49.63], [-7.37, 1.19, 48.35], [-9.03, 1.19, 48.18], [-4.09, 1.18, 47.96], [-6.66, 6.4, 47.53], [-6.65, 2.38, 47.54], [-1.9, 1.19, 47.22], [-5.34, 1.19, 46.2], [-0.55, 2.38, 45.83], [-0.54, 6.4, 45.83], [-3.12, 1.19, 45.57], [-7.22, 1.21, 45.06], [-8.84, 1.19, 45.04], [-3.33, 1.19, 43.97], [-4.95, 1.17, 43.95], [-9.06, 1.18, 43.44], [-7.14, 3.21, 43.13], [-7.12, 5.59, 43.16], [-6.8, 1.19, 42.84], [-1.27, 1.19, 41.76], [-5.47, 2.38, 41.47], [-5.48, 6.4, 41.46], [-8.08, 1.19, 41.17], [-3.12, 1.21, 40.66], [-4.74, 1.19, 40.64], [-8.29, 1.19, 39.56], [-0.85, 1.17, 39.55], [-4.96, 1.18, 39.04], [-7.57, 6.41, 38.73], [-7.55, 2.38, 38.76], [-2.7, 1.19, 38.44], [-6.23, 1.19, 37.36], [-1.37, 2.38, 37.07], [-1.38, 6.4, 37.06], [-3.97, 1.19, 36.76], [-8.08, 1.21, 36.26], [-0.64, 1.19, 36.24], [-4.19, 1.19, 35.16], [-5.81, 1.17, 35.15], [-0.83, 1.19, 34.64], [-7.96, 3.21, 34.36], [-7.97, 5.59, 34.36], [-7.66, 1.19, 34.03], [-2.08, 1.19, 33.01], [-6.34, 2.38, 32.67], [-6.37, 6.4, 32.64], [-8.91, 1.2, 32.32], [-3.98, 1.17, 32.04], [-5.62, 1.19, 31.85], [-0.05, 1.21, 30.69], [-1.71, 1.23, 30.75], [-5.67, 1.2, 30.25], [-8.59, 6.33, 29.88], [-8.44, 2.43, 29.89], [-3.6, 1.16, 29.97]], "largest_force_eV_per_A": 0.072}, "notes_on_the_results": {"warnings": ["RbHgF₃'s bare levels, and so the dipole, are those of its partly filled plane, and may be far from a real surface's. So may the line-up, where the crystals hardly bond.", "The joined cell has rearranged, moving an atom of F in RbHgF₃ by 3.0 Å, and another search could end elsewhere."]}, "run_times": ["structure search with the learned potential PET-MAD and D3 (190 atoms): 603 s on 16 vCPUs (AMD EPYC).", "r²SCAN+rVV10 potentials and edges of a bulk crystal in our DFT code, 2 runs (5 to 12 atoms): 4 to 7 s each on 16 vCPUs (AMD EPYC).", "HSE06 band edges of a bulk crystal in our DFT code, 2 runs (5 to 12 atoms): 5 to 29 s each on 16 vCPUs (AMD EPYC, Intel Xeon).", "r²SCAN+rVV10 relaxation of a slab in our DFT code, 3 runs (70 to 190 atoms): 90 to 1,185 s each on 16 vCPUs (AMD EPYC, Intel Xeon).", "r²SCAN+rVV10 single point of a slab in our DFT code, 3 runs (70 to 190 atoms): 102 to 382 s each on 16 vCPUs (AMD EPYC, Intel Xeon)."]}